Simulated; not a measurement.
{"formula": "FrBaNbS4", "space_group": "P2_1/m", "property": "band gap", "method": {"name": "HSE06, without phonons or spin–orbit coupling, but for the values that name the coupling", "program": "dft", "known_error": "In our tests on 150 semiconductors to which it gave 1 to 4 eV, HSE06 missed the measured gap by 0.3 eV on average, and was up to about 1 eV too narrow in ionic ones."}, "notes": ["HSE06's band edges were sought on its k-mesh, at points where the ground state's bands lie at or near their edges, and where its own levels pointed to a narrower gap. So a place that symmetry doesn't fix is usually taken from those bands, and is only rough.", "The change that spin–orbit coupling makes to the gap is from HSE06 made self-consistent with it.", "Coordinates of k are in the reciprocal axes of the conventional cell.", "The remaining notes are on the crystal's structure and ground state.", "Nearly all the compounds of Fr from which the hull is built are copies of like elements' compounds, so a missing competing phase is likelier than usual."], "caution": "The crystal's structure or ground state is in some doubt; see the notes after the results.", "structure": {"cell": {"a": 6.778, "b": 7.062, "c": 10.08, "beta": 111.02}, "sites": [["Fr", "2e", 0.1509, 0.25, 0.4122], ["Ba", "2e", 0.2833, 0.25, 0.973], ["Nb", "2e", 0.6707, 0.25, 0.7976], ["S", "2e", 0.8559, 0.25, 0.0374], ["S", "2e", 0.8962, 0.25, 0.6777], ["S", "4f", 0.5441, 0.0068, 0.2495]], "relaxed_in": "r²SCAN+rVV10", "starting_structure": "a guess, made by putting other elements into another crystal's structure, with its cell estimated from like compounds, by learned potentials and a fit to DFT's volumes"}, "values": {"band_gap_eV": 3.19, "gap_type": "indirect", "valence_top_at": "zone-boundary point k = (0.5, 0, −0.5)", "conduction_bottom_at": "near k = (0.07, 0, −0.26)", "least_direct_gap_eV": 3.29, "least_direct_gap_at": "near k = (0.32, 0, −0.32)", "band_gap_with_spin_orbit_eV": 3.18, "least_direct_gap_with_spin_orbit_eV": 3.28}, "ground_state": {"method": "r²SCAN+rVV10", "program": "dft", "energy_above_hull_meV_per_atom": 0, "band_gap_eV": 2.57, "band_gap_with_spin_orbit_eV": 2.57, "magnetic_order": "none"}, "notes_on_the_results": {"notes": ["The remaining notes are on the crystal's structure and ground state.", "The crystal's relaxation moved far from the starting structure."]}, "run_times": {"this_property": ["HSE06 single point with band energies (14 atoms, 24 k-points, bands at 7 k-points): 23 s on 32 vCPUs (Intel Xeon).", "HSE06 single point with band energies (14 atoms, 12 k-points, bands at 3 k-points): 19 s on 16 vCPUs (Intel Xeon).", "HSE06+SOC single point with band energies (14 atoms, 12 k-points, bands at 3 k-points): 9.8 min on 32 vCPUs (Intel Xeon).", "Together these used 5.5 vCPU-hours."]}}